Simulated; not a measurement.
{"formula": "Pt5GaSn", "space_group": "P4/mmm", "property": "orbital make-up of the electronic states", "method": {"name": "r²SCAN, with Löwdin's projections of the states", "program": "our DFT code", "known_error": "In our tests on 61 crystals, our DFT code and VASP agreed within 0.05 eV on a centre and 1 point on a share nine times in ten, but another choice of orbitals often changes a share by 10 to 60% of itself, and typically moves a centre by 0.1 eV, or by 0.3 for an early metal's d and 0.7 for a metal's p."}, "notes": ["Our DFT code projects the states on free atoms' orbitals, made orthogonal by Löwdin's method, and our own script averages over energy, so counts and shares are approximate.", "A shell's centre is the mean energy of the middle 80% of its filled states, over all its element's atoms, and its marks are the means around their 10% and 90% points. Its count includes its share of the bonds, so a formally empty shell has one too.", "Energies are from the Fermi level, and states are counted down to −12 eV, or −17 for Ga 4s, Ga 4p, Sn 5s and Sn 5p. A shell may have gaps between its marks, so its centre is a mean and needn't be a level. Weight in a distant band can pull a mark far out, and the centre too.", "Densities of states are of both spins, and are converged to about 5%, except beside narrow peaks and in dips. Those at the Fermi level are averaged over about 0.1 eV, so beside a steep edge they take in its tail.", "The rest of the states lies in shells that aren't named, such as most elements' outer s, or in no orbital, as between the atoms. Most metals' empty p shells aren't projected on, so their neighbours' counts and shares take in part of that weight.", "These states are calculated without spin–orbit coupling, which would split Pt 5d and Sn 5p."], "structure": {"cell": {"a": 3.934, "c": 7.61}, "sites": [["Pt", "1a", 0, 0, 0], ["Pt", "4i", 0, 0.5, 0.2523], ["Ga", "1c", 0.5, 0.5, 0], ["Sn", "1b", 0, 0, 0.5]], "relaxed_in": "r²SCAN", "starting_structure": "a guess, made by putting other elements into a known structure and scaling its cell"}, "values": {"filled_shells": {"Pt 5d": {"electrons_per_atom": 9.0, "centre_eV": -3.19, "lower_mark_eV": -5.7, "upper_mark_eV": -1.0}, "Ga 4s": {"electrons_per_atom": 1.2, "centre_eV": -7.12, "lower_mark_eV": -9.6, "upper_mark_eV": -0.7}, "Ga 4p": {"electrons_per_atom": 2.1, "centre_eV": -4.94, "lower_mark_eV": -7.6, "upper_mark_eV": -1.6}, "Sn 5s": {"electrons_per_atom": 1.4, "centre_eV": -8.08, "lower_mark_eV": -9.8, "upper_mark_eV": -2.9}, "Sn 5p": {"electrons_per_atom": 2.7, "centre_eV": -3.7, "lower_mark_eV": -6.7, "upper_mark_eV": -0.6}}, "states_at_the_fermi_level_per_eV_per_atom": 0.46, "mean_states_per_eV_per_atom_in_ranges_from_the_fermi_level": {"−1.5 to 0 eV": 0.88, "−0.3 to 0 eV": 0.55, "0 to 0.3 eV": 0.33, "0 to 1.5 eV": 0.27}, "shares_at_the_fermi_level_percent": {"Pt 5d": 77, "Sn 5p": 8, "Ga 4p": 4, "Ga 4s": 3, "Sn 5s": 1, "the rest": 7}, "states_at_the_fermi_level_per_eV_per_atom_of_its_element": {"Pt 5d": 0.49, "Ga 4s": 0.096, "Ga 4p": 0.12, "Sn 5s": 0.021, "Sn 5p": 0.26}}, "ground_state": {"method": "r²SCAN", "program": "our DFT code", "energy_above_hull_meV_per_atom": 57, "magnetic_order": "none"}, "notes_on_the_results": {"notes": ["Within 1.5 eV of the Fermi level the density of states, per eV and atom and averaged over about 0.1 eV, is highest (1.42) at the lower end of that range. Within 1.5 eV of the Fermi level it is lowest (0.17) at +0.65 eV."]}, "run_times": {"this_property": ["Our DFT code, r²SCAN single point with density of states (7 atoms, 405 k-points, 2,601-point k-mesh for the density of states): 37 s on 4 vCPUs (AMD EPYC)."]}}